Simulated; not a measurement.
{"property": "nucleation of a metal on a surface: a small cluster, flat against heaped", "metal": "W", "atoms": 2, "substrate": "bare wurtzite ZnO(10-10)", "series": ["W clusters on bare wurtzite ZnO(10-10), by the number of atoms", "Clusters of 2 atoms on bare wurtzite ZnO(10-10), by the metal", "Clusters of 2 W atoms, by the substrate"], "slab": "The slab was cut from the bulk crystal, with 4 bilayers, of which the lowest 2 are held. Its back is bare and relaxed. Its cell has 128 atoms.", "method": "Plane-wave PAW DFT, with a dipole correction, a 2×2 k-mesh shifted off Γ and 0.03 eV of Gaussian smearing, from which the energies are extrapolated to none. r²SCAN+rVV10 (cutoff 570 eV) chose the structures. PBEsol (510 eV) and rev-vdW-DF2 (510 eV) relaxed those again wherever they give a value, with no wider search. All are on r²SCAN+rVV10's lattice. HSE06+D3(BJ) (510 eV) gives single points on r²SCAN+rVV10's structures. In the DFT code each final energy had a search for lower electronic states with collinear spins, which doesn't try every magnetic order. There is no spin–orbit, zero-point or thermal term, and no vibrations were calculated. The free atom is in each method's lowest state, which needn't be the real atom's.", "search": "The learned potentials PET-MAD-S v1.6.0 and PET-OMat-S v1.0.0 (with D3) and a third one relaxed 350 random, grown and altered starts, and any that split or came within 4.3 Å of its periodic image was dropped. r²SCAN+rVV10 at 450 eV on a 1×1 k-mesh shifted off Γ began to relax 20 of their low structures, and went on with 7, of which 2 had the full settings. A potential also chose some of the relaxations' steps, but every structure here ends on DFT's own forces (at most 0.06 eV/Å, or 0.08 in the other relaxed methods).", "definitions": "A cluster is heaped if an atom sits on top of others, or stands over 1.2 Å above one and clearly further from the slab, so an upright one counts. Any other is called flat, and can be tilted, puckered or even three-dimensional. Either may be a saddle. One under which a bond of the slab has parted counts apart, as reacted. Reactions, alloying and defects weren't searched for. But for their difference, the energies are of the lower of flat and heaped, and a positive binding is a gain.", "known_errors": "This method missed our own marks against measurements. In r²SCAN+rVV10, dimers' binding on metals had a median error of 47% (0.09 eV; always guessing the measured median gives 34%), too strong in 6 of 14, with the right sign in 10 of 11 changes over 0.1 eV. Lone atoms' binding, nearly all on metals, had a median error of 26% (0.53 eV; always guessing the measured median gives 15%), too strong in 21 of 26, with the right sign in 48 of 62 changes over 0.1 eV. Whether the flat cluster of six is the lower gave the observed wetting in 50 of 59 pairs, and wrongly said 'wets' in 9 and 'does not wet' in 0, while guessing that metals alone are wetted gets 50. No nitride, silica or passivated face was among these. A search of twice the effort from another seed, on 25 random pairs of this sort, ended over 0.1 eV lower for 8 of 129 structures and as much higher for 1 (by at most 1.2 eV, or 11% of that one's binding against free atoms). It found 6 forms that the first hadn't, and missed 3. With a denser mesh (and a metal one layer thicker) or a wider sheet, the binding per atom of 12 clusters of four against free atoms moved by at most 0.09 eV (2%). Heaped less flat moved by at most 0.11 eV (10% of its mean size), but for one case whose new search missed the lowest heap, by 2.0 eV.", "doubts": ["Some of these results are doubtful; see the notes after them."], "energies_eV": {"binding per atom, against lone adatoms": {"r²SCAN+rVV10": 1.67, "PBEsol": 2.25, "rev-vdW-DF2": 2.07, "HSE06+D3(BJ)": 1.48}, "binding of the last atom, against a lone adatom": {"r²SCAN+rVV10": 3.33, "PBEsol": 4.49, "rev-vdW-DF2": 4.14, "HSE06+D3(BJ)": 2.95}, "energy per atom over the bulk metal": {"r²SCAN+rVV10": 3.95, "PBEsol": 4.03, "rev-vdW-DF2": 3.68}, "binding per atom, against free atoms": {"r²SCAN+rVV10": 4.4, "PBEsol": 5.11, "rev-vdW-DF2": 5.05, "HSE06+D3(BJ)": 4.22}}, "agreement_on_the_sign": {"binding per atom, against lone adatoms": "all 4 methods agree"}, "forms_not_found": {"heaped": "Of the heaped structures that r²SCAN+rVV10 followed, 8 became flat."}, "reacted_over_the_lowest_intact_in_r²SCAN+rVV10_eV": -2.25, "structures_in_r²SCAN+rVV10": {"surface_cell_ang": [[12.9, 0.0], [0.0, 10.39]], "flat": {"shape": "a line", "raised_atoms": 0, "distances_between_neighbours_ang": [2.25], "each_atom's_nearest_in_the_slab_ang": ["O 1.95", "O 1.95"], "heights_over_the_clean_slab's_highest_atom_but_H_ang": [1.59, 1.59], "largest_move_of_a_slab_atom_but_H_ang": 0.64, "bader_charge_e": 0.89, "atoms'_Hirshfeld_moments_muB": [-1.0, 1.0], "moment_of_the_cell_muB": 0.0, "highest_filled_and_lowest_empty_level_on_the_mesh_from_the_vacuum_eV": [-4.67, -3.83], "binding_within_the_cluster_lifted_off_and_frozen_eV": 3.6, "binding_of_that_frozen_cluster_to_the_slab_eV": 5.19, "distance_to_its_periodic_image_ang": 10.4, "atoms_from_its_middle_ang": ["W 1.12 0.00 0.00", "W -1.12 0.00 0.00"], "nearest_slab_atoms_ang": ["O 1.58 -1.14 -1.51", "O -1.58 -1.14 -1.52", "Zn -1.52 2.21 -1.33", "Zn 1.52 2.21 -1.33", "Zn 0.00 -0.22 -2.62", "Zn -3.29 -0.35 -2.45", "Zn 3.29 -0.35 -2.45", "O 0.00 1.67 -2.66"]}, "reacted": {"shape": "a line", "distances_between_neighbours_ang": [3.1], "each_atom's_nearest_in_the_slab_ang": ["O 1.79, O 1.88", "O 1.76, O 1.91"], "heights_over_the_clean_slab's_highest_atom_but_H_ang": [1.36, 1.32], "slab_bonds_parted": {"O–Zn": 7}, "largest_move_of_a_slab_atom_but_H_ang": 2.49, "bader_charge_e": 2.53, "atoms'_Hirshfeld_moments_muB": [0.5, -0.4], "moment_of_the_cell_muB": 0.0, "highest_filled_and_lowest_empty_level_on_the_mesh_from_the_vacuum_eV": [-4.75, -4.39], "distance_to_its_periodic_image_ang": 9.9, "atoms_from_its_middle_ang": ["W -1.52 -0.31 0.02", "W 1.52 0.31 -0.02"], "nearest_slab_atoms_ang": ["O 2.56 1.72 0.12", "O -3.00 -1.28 0.34", "O -0.05 0.21 1.06", "Zn 0.86 0.62 -2.36", "Zn -0.37 -1.88 -1.49", "Zn -2.14 0.70 -2.21", "Zn 2.61 -1.64 -1.33", "Zn -3.65 -1.99 -1.33", "Zn 3.88 0.59 -2.06", "Zn 2.52 3.19 -1.33", "O -2.11 -2.55 -2.36", "O 0.93 2.62 -2.41"]}}, "states_in_HSE06+D3(BJ)": {"flat": {"moment_of_the_cell_muB": 0.0, "highest_filled_and_lowest_empty_level_on_the_mesh_from_the_vacuum_eV": [-4.86, -3.36]}, "clean slab": {"band_edges_from_the_vacuum_on_a_2x2_mesh_through_Gamma_eV": [-6.7, -4.17]}}, "lone_adatom": {"binding_against_the_free_atom_eV": {"r²SCAN+rVV10": 2.73, "PBEsol": 2.86, "rev-vdW-DF2": 2.98, "HSE06+D3(BJ)": 2.74}, "in_r²SCAN+rVV10": {"each_atom's_nearest_in_the_slab_ang": ["O 1.96"], "heights_over_the_clean_slab's_highest_atom_but_H_ang": [1.66], "largest_move_of_a_slab_atom_but_H_ang": 0.61, "bader_charge_e": 0.5, "atoms'_Hirshfeld_moments_muB": [3.8], "moment_of_the_cell_muB": 4.0, "highest_filled_and_lowest_empty_level_on_the_mesh_from_the_vacuum_eV": [-4.69, -3.92]}}, "free_atom's_unpaired_electrons": {"r²SCAN+rVV10": 6.0, "PBEsol": 6.0, "rev-vdW-DF2": 6.0, "HSE06+D3(BJ)": 6.0}, "bulk_metal_cohesive_energy_eV": {"r²SCAN+rVV10": 8.35, "PBEsol": 9.14, "rev-vdW-DF2": 8.73}, "clean_slab_in_r²SCAN+rVV10": {"band_edges_from_the_vacuum_on_a_2x2_mesh_through_Gamma_eV": [-5.91, -4.65]}, "notes_on_the_results": {"doubts": ["With 1 and 2 W a reacted structure lies lower in r²SCAN+rVV10, so the intact ones that the energies use are only metastable."]}, "run_times": ["relaxations with a learned potential, and not DFT, 4 runs (129 to 130 atoms): 1 to 13 s each on one shared H100.", "search for a cluster's structures on the learned potential PET-MAD-S v1.6.0, 2 runs (129 to 130 atoms): 811 to 1,233 s each on 8 vCPUs (AMD EPYC).", "search for a cluster's structures on the learned potential PET-OMat-S v1.0.0, 2 runs (129 to 130 atoms): 174 to 1,101 s each on 8 vCPUs (AMD EPYC).", "r²SCAN+rVV10 points of a first look at a cluster, in the DFT code, 11 runs (129 to 130 atoms): 221 to 1,152 s each on 8 vCPUs (AMD EPYC, AMD EPYC 9755, Intel Xeon).", "r²SCAN+rVV10 points of a first look at a cluster (first steps chosen on PET-MAD-S v1.6.0, corrected to them), in the DFT code, 6 runs (129 to 130 atoms): 346 to 1,526 s each on 8 vCPUs (AMD EPYC, Intel Xeon).", "r²SCAN+rVV10 points of a first look at a cluster (first steps chosen on PET-OMat-S v1.0.0, corrected to them), in the DFT code, 12 runs (129 to 130 atoms): 341 to 1,292 s each on 8 vCPUs (AMD EPYC, Intel Xeon).", "r²SCAN+rVV10 points that relax a cluster (first steps chosen on PET-MAD-S v1.6.0, corrected to them), in the DFT code, 3 runs (129 to 130 atoms): 194 to 689 s each on 8 vCPUs (AMD EPYC 9755, Intel Xeon).", "r²SCAN+rVV10 points that relax a cluster (first steps chosen on PET-OMat-S v1.0.0, corrected to them), in the DFT code, 8 runs (129 to 130 atoms): 463 to 2,060 s each on 8 vCPUs (AMD EPYC, Intel Xeon).", "r²SCAN+rVV10 points that relax a cluster, with the search for lower states (first steps chosen on PET-MAD-S v1.6.0, corrected to them), in the DFT code, 3 runs (129 to 130 atoms): 446 to 859 s each on 16 vCPUs (AMD EPYC).", "PBEsol points that relax a cluster, with the search for lower states (first steps chosen on PET-MAD-S v1.6.0, corrected to them), in the DFT code (130 atoms): 562 s on 16 vCPUs (AMD EPYC).", "rev-vdW-DF2 points that relax a cluster, with the search for lower states (first steps chosen on PET-MAD-S v1.6.0, corrected to them), in the DFT code (130 atoms): 715 s on 16 vCPUs (Intel Xeon).", "HSE06+D3(BJ) single point of a cluster on its slab, with the search for lower states, in the DFT code, 2 runs (129 to 130 atoms): 4,326 to 5,428 s each on 32 vCPUs (Intel Xeon).", "r²SCAN+rVV10 single points of a cluster lifted off its slab, with the search for lower states, in the DFT code (2 atoms): 159 s on 8 vCPUs (AMD EPYC 9755).", "r²SCAN+rVV10 relaxation of a clean slab (128 atoms): 218 s on 16 vCPUs (AMD EPYC).", "test of whether clusters break a slab's bonds, on the learned potential PET-MAD-S v1.6.0 (132 atoms): 241 s on 4 vCPUs (AMD EPYC).", "test of whether clusters break a slab's bonds, on the learned potential PET-OMat-S v1.0.0 (132 atoms): 205 s on 4 vCPUs (AMD EPYC).", "drawing of a cluster's random starts, 14 runs (129 to 134 atoms): 1 to 3 s each on 4 vCPUs (AMD EPYC).", "r²SCAN+rVV10 points that relax a cluster, in the DFT code (129 atoms): 81 s on 8 vCPUs (AMD EPYC).", "r²SCAN+rVV10 points that relax a cluster, with the search for lower states, in the DFT code (129 atoms): 457 s on 16 vCPUs (AMD EPYC).", "PBEsol relaxation of a clean slab, 2 runs (128 atoms): 20 to 244 s each on 16 vCPUs (AMD EPYC).", "PBEsol points that relax a cluster, with the search for lower states, in the DFT code (129 atoms): 251 s on 16 vCPUs (AMD EPYC).", "rev-vdW-DF2 relaxation of a clean slab, 2 runs (128 atoms): 34 to 273 s each on 16 vCPUs (AMD EPYC).", "rev-vdW-DF2 points that relax a cluster, with the search for lower states, in the DFT code (129 atoms): 842 s on 16 vCPUs (Intel Xeon).", "r²SCAN+rVV10 single point of a clean slab, with the search for lower states, in the DFT code (128 atoms): 152 s on 16 vCPUs (AMD EPYC).", "r²SCAN+rVV10 states of a free atom in the DFT code (1 atoms): 43 s on 8 vCPUs (AMD EPYC).", "r²SCAN+rVV10 relaxation of a bulk metal in the DFT code (1 atoms): 11 s on 8 vCPUs (AMD EPYC).", "r²SCAN+rVV10 single point of a clean slab, for its band edges, in the DFT code (128 atoms): 11 s on one H200.", "PBEsol single point of a clean slab, with the search for lower states, in the DFT code (128 atoms): 90 s on 16 vCPUs (AMD EPYC).", "PBEsol states of a free atom in the DFT code (1 atoms): 14 s on 8 vCPUs (AMD EPYC).", "PBEsol relaxation of a bulk metal in the DFT code (1 atoms): 8 s on 8 vCPUs (AMD EPYC).", "rev-vdW-DF2 single point of a clean slab, with the search for lower states, in the DFT code (128 atoms): 140 s on 16 vCPUs (AMD EPYC).", "rev-vdW-DF2 states of a free atom in the DFT code (1 atoms): 27 s on 8 vCPUs (AMD EPYC).", "rev-vdW-DF2 relaxation of a bulk metal in the DFT code (1 atoms): 9 s on 8 vCPUs (AMD EPYC).", "HSE06+D3(BJ) single point of a clean slab, with the search for lower states, in the DFT code (128 atoms): 55 s on one H200.", "HSE06+D3(BJ) states of a free atom in the DFT code (1 atoms): 36 s on 8 vCPUs (AMD EPYC).", "HSE06+D3(BJ) single point of a clean slab, for its band edges, in the DFT code (128 atoms): 12 s on one H200."]}